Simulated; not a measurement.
{"formula": "Ca2Pt3Ga5", "space_group": "Ibam", "property": "plasma frequency and Fermi velocity", "method": {"name": "r²SCAN", "program": "The DFT code and BoltzTraP2 26.3.1", "known_error": "In our tests on 28 metals, its plasma frequencies missed the measured ones by 13% in the median and were mostly too high, most of all in the magnets Fe and FeSn, at 1.7 and 2.6 times the measured."}, "notes": ["BoltzTraP2 interpolated the bands from 6141 irreducible k-points. The sums over the Fermi surface are at 300 K, without spin–orbit coupling. The plasma frequency is Drude's, unscreened. All electrons are taken to have one mean free path λ, which isn't calculated. Correlations that make electrons heavier are left out."], "caution": "The crystal's structure or ground state is in some doubt; see the notes after the results.", "structure": {"cell": {"a": 10.166, "b": 12.686, "c": 5.759}, "sites": [["Ca", "8j", 0.2263, 0.3601, 0], ["Pt", "4a", 0, 0, 0.25], ["Pt", "8j", 0.0976, 0.645, 0], ["Ga", "4b", 0.5, 0, 0.25], ["Ga", "8g", 0, 0.2101, 0.25], ["Ga", "8j", 0.1688, 0.0953, 0]], "relaxed_in": "r²SCAN", "starting_structure": "a guess, made by putting other elements into another crystal's structure, and relaxing or resizing it with learned potentials"}, "values": {"plasma_frequency_eV": 3.03, "rms_fermi_velocity_1e5_m_per_s": 4.62, "resistivity_times_mean_free_path_1e-16_ohm_m2": 26.7, "lowest_plasma_frequency_eV": 2.4, "highest_plasma_frequency_eV": 3.55, "resistivity_times_mean_free_path_along_best_axis_1e-16_ohm_m2": 20.5, "resistivity_times_mean_free_path_along_worst_axis_1e-16_ohm_m2": 39.5}, "ground_state": {"method": "r²SCAN", "program": "dft", "energy_above_hull_meV_per_atom": 0, "magnetic_order": "none"}, "notes_on_the_results": {"notes": ["The plasma frequency is 3.55 eV along c, 3.04 along b and 2.40 along a, with a root mean square of 3.03. On their own k-mesh, these sums have 0.31 states per eV and atom at the Fermi level.", "The resistivity times λ is 20.5 × 10⁻¹⁶ Ω m² along c, 26.1 along b and 39.5 along a, with a harmonic mean of 26.7.", "The remaining notes are on the crystal's structure and ground state.", "Learned potentials relaxed some other structures of this formula and put them higher, and DFT didn't calculate them, so one may still be lower."]}, "run_times": {"this_property": ["r²SCAN single point with band energies, 17 runs (20 atoms, 135 k-points): from 27 s (bands at 51 k-points) to 5.3 min (bands at 1,023 k-points) on 16 vCPUs, summing to 30 min.", "BoltzTraP2, band interpolation and Boltzmann transport, 5 runs (20 atoms, 7 bands): from 3 s (51 irreducible k-points) to 20 s (1,976 irreducible k-points) on 4 vCPUs (AMD EPYC), summing to 35 s.", "BoltzTraP2, band interpolation and Boltzmann transport (20 atoms, 7 bands, 6,141 irreducible k-points): 1.7 min on 32 vCPUs (Intel Xeon).", "Together these used 8.9 vCPU-hours."]}}